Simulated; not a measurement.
{"material": "Pa-3 PtAs₂(100) on P4₂/mnm GeO₂(110)", "family": "junctions of semiconductors and insulators", "design": {"substrate": "GeO2", "film": "PtAs2", "fit": 1}, "method": "One abrupt interface between two stoichiometric slabs in vacuum, at 0 K, with the film strained to the substrate. Indices are on the axes of each space group's standard setting. Each crystal was relaxed beforehand in r²SCAN+rVV10 in VASP. The learned potential PET-MAD ranked its faces and endings, and with D3 chose the arrangement, and but for magnetic metals and some other magnets set the film's thinning and inner displacements and each slab's far face, which DFT holds as they are. r²SCAN+rVV10 in our DFT code (PAW, 480 eV, dipole correction) relaxed up to 6 Å on each side of the interface, and the same atoms of each slab alone, for up to three pairs of endings. The values are those of the pair with the highest work of separation less the cost of its two cuts, which is the potential's less what the bare slabs gain in DFT. Band edges are those of the unstrained bulk crystals in HSE06, plus any spin–orbit shift, lined up by the atoms' potentials in each slab's middle, and followed to the interface along any field there. The spin–orbit shifts of GeO₂ and PtAs₂ are from r²SCAN in VASP.", "check_against_measurements": {"summary": "The valence offsets were compared with published measurements on 103 pairs, whatever face was measured, and the conduction offsets on 40, many of them derived from measured gaps. They were 0.91 and 0.93 eV off (root mean square). Half of the valence offsets were within 0.38 eV, but 19 missed by over 1 eV, and the worst by 3.9 eV. Sorted afterwards, those with a face that is said to be made neutral by a partly filled plane, or with a warning of a field, did no better than predicting no change, and those with a gap of over 6 eV were about 1.2 eV off. The work and the dipole are unchecked. About a fifth of the library was added after this comparison: most of its magnets, ordered alloys and semimetals, every crystal of over 24 atoms, and those with Pr, Nd or a noble gas.", "properties": {"valence offset": {"bar": "missed, with a mean error in a change of 0.92 eV, against a bar of 0.35 and 1.76 for predicting no change", "least_change_taken_as_resolved": "0.95 eV"}, "conduction offset": {"bar": "missed, with a mean error in a change of 0.70 eV, against a bar of 0.35 and 1.42 for predicting no change", "least_change_taken_as_resolved": "0.95 eV"}}}, "warnings": ["Nothing tests how far the two crystals would react in time, or whether this interface could be grown. Other faces, endings or oxygen contents can give very different values."], "caution": "Some of these results are doubtful; see the notes after them.", "substrate": {"formula": "GeO2", "space_group": "P4_2/mnm", "lattice_lengths_A": [4.4, 4.4, 2.875], "face": "(110)", "cells_in_the_ending": 1, "outer_planes_before_relaxing": "O, Ge₂O₂ at 1.2 Å, O at 2.4 Å", "on_the_relaxed_bare_face": "each element's outermost atom lies at a depth of 0.0 Å for O and 1.1 Å for Ge", "hse06_gap_eV": 3.75, "r2scan_rvv10_gap_without_spin_orbit_coupling_eV": 2.51, "spin_orbit_coupling_included": true, "bare_ionisation_energy_eV": 9.31, "bare_electron_affinity_eV": 5.56}, "film": {"formula": "PtAs2", "space_group": "Pa-3", "lattice_lengths_A": [5.996, 5.996, 5.996], "face": "(100)", "cells_in_the_ending": 1, "outer_planes_before_relaxing": "As₂, Pt₂ at 0.7 Å, As₂ at 1.4 Å, As₂ at 3.0 Å", "on_the_relaxed_bare_face": "each element's outermost atom lies at a depth of 0.0 Å for As and 0.9 Å for Pt", "note": "The lattice lengths are the unstrained crystal's, and the bare levels the strained film's.", "hse06_gap_eV": 0.64, "r2scan_rvv10_gap_without_spin_orbit_coupling_eV": 0.44, "spin_orbit_coupling_included": true, "bare_ionisation_energy_eV": 5.55, "bare_electron_affinity_eV": 4.91}, "fit": "1 cell of PtAs₂(100) on 2 of GeO₂(110), with [001] along [001], in 35.8 Å² and 120 atoms; the film is strained by +3.8% and −4.1% in the plane and +0.5% along its normal", "values": {"valence_offset_eV": 2.44, "conduction_offset_eV": -0.67, "work_of_separation_J_per_m2": 1.25, "shortest_distance_across_A": 1.83, "interface_dipole_eV": -1.32, "alignment": "straddling (type I), with the lower conduction edge in PtAs₂ and the higher valence edge in PtAs₂"}, "standard_errors": {}, "definitions": {"valence_offset_eV": "The film's valence edge less the substrate's.", "conduction_offset_eV": "The film's conduction edge less the substrate's.", "work_of_separation_J_per_m2": "The energy to part the interface into two relaxed slabs, with the film still strained.", "shortest_distance_across_A": "The shortest distance between an atom of the substrate and one of the film.", "interface_dipole_eV": "How far joining raises the film's levels against the substrate's, from where a common vacuum level puts them."}, "search": ["the learned potential PET-MAD, with D3's dispersion, relaxed 32 placings, and has a work of separation of 1.23 J/m² for this one", "GeO₂ ends, before relaxing and in one cell of its face, in O, Ge₂O₂ at 1.2 Å, O at 2.4 Å", "PtAs₂ ends, before relaxing and in one cell of its face, in As₂, Pt₂ at 0.7 Å, As₂ at 1.4 Å, As₂ at 3.0 Å"], "other_endings": [], "bonding": "shortest distance across 1.83 Å (As–O, the film's atom first); contacts within 1.17 times their covalent radii and 0.7 Å of both atoms' shortest: As–O 2.8 per nm² at 1.83 Å, Pt–O 2.8 per nm² at 2.15 Å, As–Ge 2.8 per nm² at 2.54 Å, Pt–Ge 2.8 per nm² at 2.89 Å", "structure": {"cell_A": [[5.751, 0.0, 0.0], [0.0, 6.222, 0.0], [0.0, 0.0, 56.0]], "symbols": "O Ge Ge O O O O Ge Ge O O O O Ge Ge O O O O Ge Ge O O O O Ge Ge O O O O Ge Ge O O O O Ge Ge O O O O Ge Ge O O O O Ge Ge O O O O Ge Ge O O O O Ge Ge O O O O Ge Ge O O O As As Pt Pt As As As As Pt Pt As As As As Pt Pt As As As As Pt Pt As As As As Pt Pt As As As As Pt Pt As As As As Pt Pt As As As As Pt Pt As As", "substrate_atoms": 72, "positions_from_the_learned_potential_A": [[5.75, 0.0, 7.05], [5.75, 3.11, 8.43], [1.44, 6.22, 8.12], [1.44, 1.96, 8.14], [1.44, 4.26, 8.14], [0.0, 6.22, 9.49], [5.75, 3.11, 10.23], [5.75, 6.22, 11.36], [1.44, 3.11, 11.47], [1.44, 5.0, 11.42], [1.44, 1.22, 11.41], [0.0, 3.11, 12.62], [0.0, 0.0, 13.31], [0.0, 3.11, 14.52], [1.44, 0.0, 14.52], [1.44, 1.9, 14.52], [1.44, 4.32, 14.52], [0.0, 0.0, 15.74], [0.0, 3.11, 16.43], [0.0, 0.0, 17.64], [1.44, 3.11, 17.64], [1.44, 5.01, 17.64], [1.44, 1.21, 17.64], [0.0, 3.11, 18.85], [0.0, 0.0, 19.54], [5.75, 3.11, 20.72], [1.42, 6.22, 20.72], [1.44, 1.9, 20.78], [1.44, 4.32, 20.75], [5.75, 6.21, 22.01], [0.0, 3.14, 22.65], [5.75, 0.03, 23.97], [1.42, 3.13, 23.87], [1.49, 5.04, 23.99], [1.49, 1.22, 23.88], [5.74, 3.15, 25.06], [2.87, 0.0, 7.05], [2.87, 3.11, 8.43], [4.31, 6.22, 8.12], [4.31, 1.96, 8.14], [4.31, 4.26, 8.14], [2.88, 6.22, 9.49], [2.87, 3.11, 10.23], [2.87, 6.22, 11.36], [4.31, 3.11, 11.47], [4.31, 5.0, 11.42], [4.31, 1.22, 11.41], [2.88, 3.11, 12.62], [2.88, 0.0, 13.31], [2.88, 3.11, 14.52], [4.31, 0.0, 14.52], [4.31, 1.9, 14.52], [4.31, 4.32, 14.52], [2.88, 0.0, 15.74], [2.88, 3.11, 16.43], [2.88, 0.0, 17.64], [4.31, 3.11, 17.64], [4.31, 5.01, 17.64], [4.31, 1.21, 17.64], [2.88, 3.11, 18.85], [2.88, 0.0, 19.54], [2.87, 3.12, 20.72], [4.33, 6.22, 20.71], [4.31, 1.9, 20.78], [4.32, 4.32, 20.75], [2.88, 6.2, 21.91], [2.88, 3.16, 22.67], [2.87, 0.0, 23.68], [4.33, 3.13, 23.86], [4.26, 5.05, 24.01], [4.26, 1.21, 23.91], [2.88, 3.06, 25.11], [3.17, 5.12, 48.95], [0.29, 3.67, 48.95], [2.45, 2.91, 48.13], [5.33, 5.88, 48.14], [1.85, 0.48, 47.66], [4.72, 2.09, 47.65], [4.7, 5.19, 45.92], [1.82, 3.6, 45.92], [5.33, 2.83, 45.26], [2.46, 5.97, 45.26], [0.23, 0.49, 44.55], [3.11, 2.08, 44.55], [3.11, 5.21, 42.96], [0.22, 3.58, 42.96], [2.47, 2.84, 42.25], [5.35, 5.94, 42.25], [1.84, 0.46, 41.54], [4.72, 2.09, 41.54], [4.72, 5.2, 39.95], [1.84, 3.57, 39.95], [5.35, 2.84, 39.24], [2.47, 5.95, 39.24], [0.22, 0.47, 38.53], [3.11, 2.1, 38.52], [3.11, 5.21, 36.94], [0.22, 3.58, 36.93], [2.47, 2.84, 36.22], [5.35, 5.94, 36.22], [1.84, 0.46, 35.51], [4.72, 2.09, 35.51], [4.72, 5.2, 33.92], [1.84, 3.57, 33.92], [5.35, 2.84, 33.21], [2.47, 5.95, 33.21], [0.22, 0.47, 32.5], [3.11, 2.1, 32.49], [3.11, 5.21, 30.92], [0.24, 3.6, 30.92], [2.47, 2.86, 30.21], [5.34, 5.94, 30.18], [1.82, 0.49, 29.54], [4.73, 2.1, 29.52], [4.65, 5.15, 27.85], [1.77, 3.65, 27.94], [5.33, 2.75, 27.27], [2.42, 5.97, 27.26], [0.22, 0.4, 26.5], [3.1, 2.07, 26.72]], "relaxed_positions_A": [[5.75, 0.0, 7.05], [5.75, 3.11, 8.43], [1.44, 6.22, 8.12], [1.44, 1.96, 8.14], [1.44, 4.26, 8.14], [0.0, 6.22, 9.49], [5.75, 3.11, 10.23], [5.75, 6.22, 11.36], [1.44, 3.11, 11.47], [1.44, 5.0, 11.42], [1.44, 1.22, 11.41], [0.0, 3.11, 12.62], [0.0, 0.0, 13.31], [0.0, 3.11, 14.52], [1.44, 0.0, 14.52], [1.44, 1.9, 14.52], [1.44, 4.32, 14.52], [0.0, 0.0, 15.74], [0.0, 3.11, 16.43], [0.0, 0.0, 17.64], [1.44, 3.11, 17.64], [1.44, 5.01, 17.64], [1.44, 1.21, 17.64], [0.0, 3.11, 18.85], [0.0, 0.0, 19.54], [5.75, 3.11, 20.71], [1.45, 6.22, 20.77], [1.44, 1.9, 20.75], [1.44, 4.32, 20.73], [5.74, 6.22, 21.97], [0.0, 3.12, 22.6], [5.75, 0.02, 23.84], [1.42, 3.11, 23.8], [1.43, 5.0, 23.86], [1.46, 1.24, 23.8], [5.75, 3.16, 25.01], [2.87, 0.0, 7.05], [2.87, 3.11, 8.43], [4.31, 6.22, 8.12], [4.31, 1.96, 8.14], [4.31, 4.26, 8.14], [2.88, 6.22, 9.49], [2.87, 3.11, 10.23], [2.87, 6.22, 11.36], [4.31, 3.11, 11.47], [4.31, 5.0, 11.42], [4.31, 1.22, 11.41], [2.88, 3.11, 12.62], [2.88, 0.0, 13.31], [2.88, 3.11, 14.52], [4.31, 0.0, 14.52], [4.31, 1.9, 14.52], [4.31, 4.32, 14.52], [2.88, 0.0, 15.74], [2.88, 3.11, 16.43], [2.88, 0.0, 17.64], [4.31, 3.11, 17.64], [4.31, 5.01, 17.64], [4.31, 1.21, 17.64], [2.88, 3.11, 18.85], [2.88, 0.0, 19.54], [2.88, 3.11, 20.73], [4.3, 6.22, 20.76], [4.31, 1.9, 20.75], [4.32, 4.32, 20.73], [2.88, 6.2, 21.98], [2.88, 3.15, 22.63], [2.86, -0.03, 24.05], [4.34, 3.12, 23.78], [4.32, 5.01, 23.92], [4.3, 1.23, 23.87], [2.9, 3.06, 25.03], [3.24, 5.23, 48.77], [0.37, 3.78, 48.77], [2.53, 3.02, 47.95], [5.41, 6.0, 47.96], [1.93, 0.59, 47.48], [4.8, 2.2, 47.47], [4.78, 5.31, 45.74], [1.9, 3.71, 45.74], [5.41, 2.94, 45.08], [2.54, 6.08, 45.08], [0.31, 0.6, 44.37], [3.18, 2.19, 44.37], [3.18, 5.33, 42.78], [0.3, 3.69, 42.78], [2.55, 2.95, 42.07], [5.42, 6.06, 42.07], [1.91, 0.57, 41.36], [4.79, 2.2, 41.36], [4.8, 5.31, 39.77], [1.91, 3.68, 39.77], [5.42, 2.95, 39.06], [2.55, 6.06, 39.06], [0.3, 0.58, 38.34], [3.18, 2.21, 38.34], [3.18, 5.33, 36.76], [0.3, 3.69, 36.75], [2.55, 2.95, 36.04], [5.42, 6.06, 36.04], [1.91, 0.57, 35.33], [4.79, 2.2, 35.33], [4.8, 5.31, 33.74], [1.91, 3.68, 33.74], [5.42, 2.95, 33.03], [2.55, 6.06, 33.03], [0.3, 0.58, 32.32], [3.18, 2.21, 32.31], [3.18, 5.33, 30.73], [0.32, 3.71, 30.74], [2.54, 2.97, 30.03], [5.41, 6.05, 30.02], [1.9, 0.58, 29.31], [4.79, 2.2, 29.37], [4.75, 5.25, 27.69], [1.86, 3.76, 27.74], [5.42, 2.82, 27.11], [2.54, 6.08, 26.92], [0.29, 0.46, 26.33], [3.18, 2.15, 26.61]], "largest_force_eV_per_A": 0.045}, "notes_on_the_results": {"warnings": ["Alone, the slab of PtAs₂ has states deep in its gap, as a face that isn't fully reconstructed does. Its bare levels, the dipole and the work may therefore be far from a real surface's, and so may the line-up where the crystals hardly bond.", "The joined cell has next to no gap in r²SCAN, so the offsets depend on how the states there are filled.", "The comparison with measurements had no search of the whole zone, and took every spin–orbit shift from r²SCAN, so it doesn't test how the edges of PtAs₂ are found here."]}, "run_times": ["structure search with the learned potential PET-MAD and D3 (120 atoms): 442 s on 16 vCPUs (AMD EPYC).", "r²SCAN+rVV10 potentials and edges of a bulk crystal in our DFT code, 2 runs (6 to 12 atoms): 4 to 6 s each on 16 vCPUs (AMD EPYC).", "HSE06 band edges of a bulk crystal in our DFT code, 2 runs (6 to 12 atoms): 5 to 10 s each on 16 vCPUs (AMD EPYC).", "r²SCAN+rVV10 relaxation of a slab in our DFT code, 4 runs (48 to 120 atoms): 98 to 2,681 s each on 16 vCPUs (AMD EPYC, Intel Xeon).", "r²SCAN+rVV10 single point of a slab in our DFT code, 3 runs (48 to 120 atoms): 36 to 201 s each on 16 vCPUs (Intel Xeon).", "HSE06 band edges of GeO₂, at listed points and over the zone, in our DFT code (6 atoms): 7 s on 16 vCPUs (AMD EPYC).", "HSE06 band edges of PtAs₂, at listed points and over the zone, in our DFT code (12 atoms): 17 s on 16 vCPUs (AMD EPYC)."]}